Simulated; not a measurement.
{"material": "Cmc2₁ Si₂N₂O(110) on Pbcn BiVO₄(010)", "family": "junctions of semiconductors and insulators", "design": {"substrate": "BiVO4 Pbcn", "film": "Si2N2O", "fit": 1}, "method": "One abrupt interface between two stoichiometric slabs in vacuum, at 0 K, with the film strained to the substrate. Indices are on the axes of each space group's standard setting. Each crystal was relaxed beforehand in r²SCAN+rVV10 in VASP. The learned potential PET-MAD ranked its faces and endings, and with D3 chose the arrangement, and but for magnetic metals and some other magnets set the film's thinning and inner displacements and each slab's far face, which DFT holds as they are. r²SCAN+rVV10 in our DFT code (PAW, 480 eV, dipole correction) relaxed up to 6 Å on each side of the interface, and the same atoms of each slab alone, for up to three pairs of endings. The values are those of the pair with the highest work of separation less the cost of its two cuts, which is the potential's less what the bare slabs gain in DFT. Band edges are those of the unstrained bulk crystals in HSE06, plus any spin–orbit shift from r²SCAN in VASP, lined up by the atoms' potentials in each slab's middle, and followed to the interface along any field there.", "check_against_measurements": {"summary": "The valence offsets were compared with published measurements on 103 pairs, whatever face was measured, and the conduction offsets on 40, many of them derived from measured gaps. They were 0.91 and 0.93 eV off (root mean square). Half of the valence offsets were within 0.38 eV, but 19 missed by over 1 eV, and the worst by 3.9 eV. Sorted afterwards, those with a face that is said to be made neutral by a partly filled plane, or with a warning of a field, did no better than predicting no change, and those with a gap of over 6 eV were about 1.2 eV off. The work and the dipole are unchecked. About a fifth of the library was added after this comparison: most of its magnets, ordered alloys and semimetals, every crystal of over 24 atoms, and those with Pr, Nd or a noble gas.", "properties": {"valence offset": {"bar": "missed, with a mean error in a change of 0.92 eV, against a bar of 0.35 and 1.76 for predicting no change", "least_change_taken_as_resolved": "0.95 eV"}, "conduction offset": {"bar": "missed, with a mean error in a change of 0.70 eV, against a bar of 0.35 and 1.42 for predicting no change", "least_change_taken_as_resolved": "0.95 eV"}}}, "warnings": ["Nothing tests how far the two crystals would react in time, or whether this interface could be grown. Other faces, endings or oxygen contents can give very different values."], "caution": "Some of these results are doubtful; see the notes after them.", "substrate": {"formula": "BiVO4", "space_group": "Pbcn", "lattice_lengths_A": [5.014, 11.925, 5.257], "face": "(010)", "cells_in_the_ending": 1, "outer_planes_before_relaxing": "O₂, BiV at 1.0 Å, O₂ at 1.9 Å, O₂ at 2.7 Å", "on_the_relaxed_bare_face": "each element's outermost atom lies at a depth of 0.0 Å for O, 0.9 Å for V and 1.0 Å for Bi", "hse06_gap_eV": 3.55, "r2scan_rvv10_gap_without_spin_orbit_coupling_eV": 2.7, "spin_orbit_coupling_included": true, "bare_ionisation_energy_eV": 8.15, "bare_electron_affinity_eV": 4.6}, "film": {"formula": "Si2N2O", "space_group": "Cmc2_1", "lattice_lengths_A": [8.874, 5.489, 4.849], "face": "(110)", "cells_in_the_ending": 1, "outer_planes_before_relaxing": "SiN, O at 0.6 Å, N at 1.2 Å, Si₂ at 1.6 Å", "on_the_relaxed_bare_face": "each element's outermost atom lies at a depth of 0.0 Å for N, 0.4 Å for Si and 0.5 Å for O", "note": "The lattice lengths are the unstrained crystal's, and the bare levels the strained film's.", "hse06_gap_eV": 6.65, "r2scan_rvv10_gap_without_spin_orbit_coupling_eV": 5.54, "spin_orbit_coupling_included": false, "bare_ionisation_energy_eV": 7.93, "bare_electron_affinity_eV": 1.28}, "fit": "1 cell of Si₂N₂O(110) on 1 of BiVO₄(010), with [001] along [100], in 26.4 Å² and 88 atoms; the film is strained by +3.4% and +0.8% in the plane and −1.1% along its normal", "values": {"valence_offset_eV": 0.24, "conduction_offset_eV": 3.34, "work_of_separation_J_per_m2": 2.13, "shortest_distance_across_A": 1.66, "interface_dipole_eV": 0.02, "alignment": "staggered (type II), with the lower conduction edge in BiVO₄ and the higher valence edge in Si₂N₂O"}, "standard_errors": {}, "definitions": {"valence_offset_eV": "The film's valence edge less the substrate's.", "conduction_offset_eV": "The film's conduction edge less the substrate's.", "work_of_separation_J_per_m2": "The energy to part the interface into two relaxed slabs, with the film still strained.", "shortest_distance_across_A": "The shortest distance between an atom of the substrate and one of the film.", "interface_dipole_eV": "How far joining raises the film's levels against the substrate's, from where a common vacuum level puts them."}, "search": ["the learned potential PET-MAD, with D3's dispersion, relaxed 32 placings, and has a work of separation of 2.13 J/m² for this one", "BiVO₄ ends, before relaxing and in one cell of its face, in O₂, BiV at 1.0 Å, O₂ at 1.9 Å, O₂ at 2.7 Å", "Si₂N₂O ends, before relaxing and in one cell of its face, in SiN, O at 0.6 Å, N at 1.2 Å, Si₂ at 1.6 Å"], "other_endings": [], "bonding": "shortest distance across 1.66 Å (Si–O, the film's atom first); contacts within 1.17 times their covalent radii and 0.7 Å of both atoms' shortest: Si–O 3.8 per nm² at 1.66 Å, N–Bi 3.8 per nm² at 2.23 Å", "structure": {"cell_A": [[5.014, 0.0, 0.0], [0.0, 5.257, 0.0], [0.0, 0.0, 56.0]], "symbols": "O O Bi V O O O O V Bi O O O O Bi V O O O O V Bi O O O O Bi V O O O O V Bi O O O O Bi V O O O O V Bi O O N Si O N Si Si N O Si N N Si O N Si Si N O Si N N Si O N Si Si N O Si N N Si O N Si Si N O Si N", "substrate_atoms": 48, "positions_from_the_learned_potential_A": [[3.27, 0.2, 7.55], [1.74, 2.43, 7.55], [0.0, 3.94, 8.52], [2.51, 1.31, 8.5], [3.79, 2.21, 9.41], [1.23, 0.42, 9.42], [1.2, 3.08, 10.27], [3.82, 4.8, 10.26], [2.51, 3.94, 11.1], [5.01, 1.32, 11.21], [1.79, 5.05, 12.14], [3.22, 2.84, 12.14], [0.74, 2.41, 13.49], [4.28, 0.21, 13.49], [2.51, 3.94, 14.39], [0.0, 1.31, 14.54], [1.28, 0.44, 15.4], [3.74, 2.19, 15.4], [3.74, 4.82, 16.21], [1.28, 3.07, 16.21], [0.0, 3.94, 17.06], [2.51, 1.31, 17.21], [4.28, 2.84, 18.11], [0.74, 5.04, 18.11], [3.24, 0.21, 19.46], [1.77, 2.41, 19.46], [0.0, 3.94, 20.35], [2.51, 1.31, 20.5], [3.79, 2.19, 21.36], [1.23, 0.44, 21.36], [1.23, 3.07, 22.17], [3.79, 4.82, 22.17], [2.51, 3.94, 23.02], [0.0, 1.31, 23.18], [1.77, 5.04, 24.07], [3.24, 2.84, 24.07], [0.83, 2.37, 25.38], [4.18, 0.29, 25.49], [2.47, 3.98, 26.3], [0.05, 1.34, 26.46], [1.21, 0.37, 27.29], [3.9, 2.36, 27.36], [3.57, 4.68, 28.36], [1.27, 3.01, 28.11], [4.82, 3.42, 28.82], [2.47, 0.8, 29.58], [4.38, 2.24, 29.89], [0.58, 4.65, 30.09], [0.78, 0.81, 48.45], [2.29, 1.17, 48.03], [2.84, 2.66, 47.92], [3.3, 5.26, 47.37], [0.0, 0.24, 47.1], [2.48, 3.83, 46.8], [0.78, 4.02, 46.51], [0.12, 1.37, 45.88], [4.98, 2.92, 45.42], [3.28, 3.34, 45.35], [0.78, 3.06, 43.9], [2.47, 3.45, 43.82], [2.69, 4.97, 43.28], [3.28, 2.33, 42.76], [4.98, 2.58, 42.45], [2.47, 0.9, 42.2], [0.77, 1.15, 41.88], [0.18, 3.77, 41.36], [4.98, 0.03, 40.82], [3.28, 0.42, 40.74], [0.77, 0.15, 39.29], [2.47, 0.54, 39.21], [2.69, 2.06, 38.67], [3.28, 4.68, 38.15], [4.98, 4.92, 37.83], [2.47, 3.25, 37.58], [0.77, 3.49, 37.27], [0.18, 0.86, 36.74], [4.98, 2.38, 36.19], [3.29, 2.79, 36.12], [0.8, 2.45, 34.69], [2.48, 2.89, 34.58], [2.62, 4.41, 34.02], [3.3, 1.77, 33.54], [4.99, 2.03, 33.22], [2.49, 0.35, 32.91], [0.81, 0.68, 32.53], [0.2, 3.32, 32.27], [4.94, 4.76, 31.6], [3.3, 5.16, 31.47]], "relaxed_positions_A": [[3.27, 0.2, 7.55], [1.74, 2.43, 7.55], [0.0, 3.94, 8.52], [2.51, 1.31, 8.5], [3.79, 2.21, 9.41], [1.23, 0.42, 9.42], [1.2, 3.08, 10.27], [3.82, 4.8, 10.26], [2.51, 3.94, 11.1], [5.01, 1.32, 11.21], [1.79, 5.05, 12.14], [3.22, 2.84, 12.14], [0.74, 2.41, 13.49], [4.28, 0.21, 13.49], [2.51, 3.94, 14.39], [0.0, 1.31, 14.54], [1.28, 0.44, 15.4], [3.74, 2.19, 15.4], [3.74, 4.82, 16.21], [1.28, 3.07, 16.21], [0.0, 3.94, 17.06], [2.51, 1.31, 17.21], [4.28, 2.84, 18.11], [0.74, 5.04, 18.11], [3.24, 0.21, 19.46], [1.77, 2.41, 19.46], [0.0, 3.94, 20.35], [2.51, 1.31, 20.5], [3.79, 2.19, 21.36], [1.23, 0.44, 21.36], [1.23, 3.07, 22.17], [3.79, 4.82, 22.17], [2.51, 3.94, 23.02], [0.0, 1.31, 23.18], [1.77, 5.04, 24.07], [3.24, 2.84, 24.07], [0.83, 2.37, 25.37], [4.18, 0.31, 25.49], [2.46, 3.99, 26.32], [0.05, 1.36, 26.47], [1.2, 0.38, 27.3], [3.88, 2.37, 27.35], [3.54, 4.66, 28.37], [1.25, 2.99, 28.08], [4.81, 3.4, 28.82], [2.45, 0.77, 29.61], [4.38, 2.22, 29.88], [0.56, 4.63, 30.07], [0.78, 0.79, 48.46], [2.29, 1.15, 48.04], [2.84, 2.64, 47.93], [3.3, 5.24, 47.38], [0.0, 0.22, 47.1], [2.48, 3.81, 46.81], [0.78, 4.0, 46.51], [0.12, 1.35, 45.89], [4.98, 2.9, 45.43], [3.28, 3.32, 45.36], [0.78, 3.04, 43.91], [2.47, 3.43, 43.83], [2.69, 4.95, 43.29], [3.28, 2.31, 42.77], [4.98, 2.56, 42.45], [2.47, 0.88, 42.2], [0.77, 1.13, 41.89], [0.18, 3.75, 41.37], [4.98, 0.01, 40.82], [3.28, 0.4, 40.74], [0.77, 0.13, 39.3], [2.47, 0.52, 39.22], [2.69, 2.04, 38.67], [3.28, 4.66, 38.15], [4.98, 4.9, 37.84], [2.47, 3.23, 37.58], [0.77, 3.47, 37.27], [0.18, 0.84, 36.75], [4.98, 2.36, 36.21], [3.29, 2.77, 36.12], [0.79, 2.42, 34.69], [2.47, 2.87, 34.59], [2.61, 4.39, 34.02], [3.29, 1.75, 33.52], [4.99, 2.01, 33.22], [2.48, 0.33, 32.91], [0.8, 0.66, 32.51], [0.21, 3.29, 32.26], [4.93, 4.73, 31.6], [3.28, 5.12, 31.47]], "largest_force_eV_per_A": 0.02}, "notes_on_the_results": {"known_limit": "Pbcn BiVO₄'s gap here, which adds spin–orbit shifts from r²SCAN in VASP to HSE06's edges at a set of k-points, is probably wider than HSE06's own. "}, "run_times": ["structure search with the learned potential PET-MAD and D3 (88 atoms): 169 s on 16 vCPUs (AMD EPYC).", "r²SCAN+rVV10 potentials and edges of a bulk crystal in our DFT code, 2 runs (10 to 24 atoms): 9 to 12 s each on 16 vCPUs (AMD EPYC).", "HSE06 band edges of a bulk crystal in our DFT code (24 atoms): 12 s on 60 vCPUs (AMD EPYC).", "HSE06 band edges of a bulk crystal in our DFT code (10 atoms): 7 s on 16 vCPUs (AMD EPYC).", "r²SCAN+rVV10 relaxation of a slab in our DFT code, 3 runs (40 to 88 atoms): 38 to 215 s each on 16 vCPUs (AMD EPYC).", "r²SCAN+rVV10 single point of a slab in our DFT code, 3 runs (40 to 88 atoms): 15 to 64 s each on 16 vCPUs (AMD EPYC, Intel Xeon)."]}